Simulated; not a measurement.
{"series": "Local modes of H_i in zinc-blende ZnTe, by charge", "what_changes": "the charge", "about": "These values are gathered from the members' own records, and the series may have further members that aren't given here. A pair of members is compared in the methods that have both. The methods disagree on it if two put it in opposite orders, each by more than any stated margin, and it's otherwise too close to tell if one is within that margin. Signs are counted likewise. A percentage is null where the mean size is within the margin. Agreement between methods doesn't show that they're right.", "quantities": [{"quantity": "the harmonic wavenumber of the highest local vibrational mode of the defect's light atoms and their neighbours, in cm⁻¹", "methods_and_checks": ["Plane-wave PAW DFT in VASP, by finite displacements, in cells of 64 to 224 sites. Each method relaxes the defect itself, on one fixed lattice. A mode counts as local only outside the host's phonon bands, so a defect with none may still vibrate faster than one whose mode lies in a gap between them. Another method's value is for the mode that is highest in r²SCAN, though it may not be that method's own highest. It's r²SCAN's value times their ratio, which may be from a smaller cell or fewer k-points. A small v is a vacancy. For modes of H, r²SCAN passed a check against 43 measured lines, mostly stretches, in Si, Ge, III–V and II–VI compounds and oxides. Taking the anharmonic fundamental where one is given, it was 3.3% off on average and 12% at worst, and its changes between defects in one host were 15% off, with the right sign in all 61 that were over 3%. Ten of those stretches have only a harmonic value, which was 5% too high on average. With the same anharmonic shifts, HSE06 was about 4% off (mostly too high), PBEsol 6% (mostly too low) and RPBE 3%."], "members": [{"member": "-1", "note": "In r²SCAN it lies 576% above the host's phonon bands. The light atom with the largest share is H (100%), which is nearest to Zn at 1.71 Å and Zn at 1.72 Å.", "r²SCAN": 1375.0, "HSE06": 1339.0, "PBEsol": 1323.0, "RPBE": 1283.0}, {"member": "+1", "note": "In r²SCAN it lies 855% above the host's phonon bands. The light atom with the largest share is H (99%), which is nearest to Te at 1.68 Å and Zn at 2.00 Å.", "r²SCAN": 1944.0, "HSE06": 2043.0, "PBEsol": 1824.0, "RPBE": 1891.0}], "agreement": {"margin": 10.0, "all methods": {"on_each_member's_sign": {"agree": 2, "disagree": 0}, "on_each_pair's_order": {"agree": 1, "disagree": 0}}, "HSE06 against r²SCAN": {"on_each_member's_sign": {"agree": 2, "disagree": 0}, "on_each_pair's_order": {"agree": 1, "disagree": 0}, "mean_difference": 31.5, "mean_absolute_difference_as_percent_of_the_mean_size": 4.1, "mean_absolute_difference_in_changes_between_members_as_percent_of_their_mean_size": 23.7}, "PBEsol against r²SCAN": {"on_each_member's_sign": {"agree": 2, "disagree": 0}, "on_each_pair's_order": {"agree": 1, "disagree": 0}, "mean_difference": -86.0, "mean_absolute_difference_as_percent_of_the_mean_size": 5.2, "mean_absolute_difference_in_changes_between_members_as_percent_of_their_mean_size": 12.0}, "RPBE against r²SCAN": {"on_each_member's_sign": {"agree": 2, "disagree": 0}, "on_each_pair's_order": {"agree": 1, "disagree": 0}, "mean_difference": -72.5, "mean_absolute_difference_as_percent_of_the_mean_size": 4.4, "mean_absolute_difference_in_changes_between_members_as_percent_of_their_mean_size": 6.9}}}]}